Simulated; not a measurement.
{"formula": "LiGeS2", "space_group": "P-1", "property": "orbital make-up of the electronic states", "method": {"name": "r²SCAN, with Löwdin's projections of the states", "program": "our DFT code", "known_error": "In our tests on 61 crystals, our DFT code and VASP agreed within 0.05 eV on a centre and 1 point on a share nine times in ten, but another choice of orbitals often changes a share by 10 to 60% of itself, and typically moves a centre by 0.1 eV, or by 0.3 for an early metal's d and 0.7 for a metal's p."}, "notes": ["Our DFT code projects the states on free atoms' orbitals, made orthogonal by Löwdin's method, and our own script averages over energy, so counts and shares are approximate.", "A shell's centre is the mean energy of the middle 80% of its filled states, over all its element's atoms, and its marks are the means around their 10% and 90% points. Its count includes its share of the bonds, so a formally empty shell has one too.", "Energies are from the valence-band top, and states are counted down to −17 eV. A shell may have gaps between its marks, so its centre is a mean and needn't be a level. Weight in a distant band can pull a mark far out, and the centre too.", "The shares of the highest filled and the lowest empty state are means over any states that are degenerate with them. Those within 0.3 eV can differ, since a flatter band nearby can outweigh that state.", "The rest of the states lies in shells that aren't named, such as most elements' outer s, or in no orbital, as between the atoms. Most metals' empty p shells aren't projected on, so their neighbours' counts and shares take in part of that weight.", "The remaining notes are on the crystal's structure and ground state.", "The gap in r²SCAN is typically 20 to 30% too narrow, by our tests."], "values": {"filled_shells": {"Ge 4s": {"electrons_per_atom": 1.2, "centre_eV": -9.4, "lower_mark_eV": -14.3, "upper_mark_eV": -4.8}, "Ge 4p": {"electrons_per_atom": 2.3, "centre_eV": null, "lower_mark_eV": null, "upper_mark_eV": -1.7}, "S 3p": {"electrons_per_atom": 4.7, "centre_eV": -2.15, "lower_mark_eV": -5.1, "upper_mark_eV": -0.4}}, "shares_within_0.3_eV_of_the_valence_band_top_percent": {"S 3p": 90, "Ge 4p": 6, "Ge 4s": 2, "the rest": 3}, "shares_within_0.3_eV_of_the_conduction_band_bottom_percent": {"S 3p": 36, "Ge 4s": 27, "Ge 4p": 20, "the rest": 17}, "shares_of_the_highest_filled_state_percent": {"S 3p": 94, "Ge 4p": 2, "Ge 4s": 2, "the rest": 2}, "shares_of_the_lowest_empty_state_percent": {"S 3p": 31, "Ge 4s": 25, "Ge 4p": 24, "the rest": 19}}, "structure": {"cell": {"a": 6.642, "b": 8.523, "c": 10.348, "alpha": 72.71, "beta": 75.08, "gamma": 66.81}, "sites": [["Li", "1a", 0, 0, 0], ["Li", "1f", 0.5, 0, 0.5], ["Li", "2i", 0.007, 0.649, 0.3093], ["Li", "2i", 0.4741, 0.3096, 0.1758], ["Ge", "2i", 0.0441, 0.0186, 0.2964], ["Ge", "2i", 0.0568, 0.7408, 0.5964], ["Ge", "2i", 0.067, 0.6201, 0.946], ["S", "2i", 0.2204, 0.3259, 0.4131], ["S", "2i", 0.2339, 0.1339, 0.0992], ["S", "2i", 0.2357, 0.0185, 0.7447], ["S", "2i", 0.2545, 0.6621, 0.0666], ["S", "2i", 0.2759, 0.5396, 0.7473], ["S", "2i", 0.2906, 0.7698, 0.3955]], "relaxed_in": "r²SCAN", "starting_structure": "a guess, made by putting other elements into another crystal's structure, and relaxing or resizing it with learned potentials"}, "ground_state": {"method": "r²SCAN", "program": "our DFT code", "energy_above_hull_meV_per_atom": 31, "magnetic_order": "none"}, "notes_on_the_results": {"notes": ["Part of Ge 4p lies far down, among the s bands, which pull its lower mark down to −12.7 eV, and can pull its centre too, which comes out at −5.41 eV, so neither is given as a value."]}, "run_times": {"this_property": ["Our DFT code, r²SCAN single point with density of states (24 atoms, 60 k-points, 480-point k-mesh for the density of states): 1.7 min on 16 vCPUs (Intel Xeon)."]}}